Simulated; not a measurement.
{"material": "I4₁/amd ZrSiO₄(100) on F-43m ZnTe(110)", "family": "junctions of semiconductors and insulators", "design": {"substrate": "ZnTe", "film": "ZrSiO4", "fit": 1}, "method": "One abrupt interface between two stoichiometric slabs in vacuum, at 0 K, with the film strained to the substrate. Indices are on the axes of each space group's standard setting. Each crystal was relaxed beforehand in r²SCAN+rVV10 in VASP. The learned potential PET-MAD ranked its faces and endings, and with D3 chose the arrangement, and but for magnetic metals and some other magnets set the film's thinning and inner displacements and each slab's far face, which DFT holds as they are. r²SCAN+rVV10 in our DFT code (PAW, 480 eV, dipole correction) relaxed up to 6 Å on each side of the interface, and the same atoms of each slab alone, for up to three pairs of endings. The values are those of the pair with the highest work of separation less the cost of its two cuts, which is the potential's less what the bare slabs gain in DFT. Band edges are those of the unstrained bulk crystals in HSE06, plus any spin–orbit shift from r²SCAN in VASP, lined up by the atoms' potentials in each slab's middle, and followed to the interface along any field there.", "check_against_measurements": {"summary": "The valence offsets were compared with published measurements on 103 pairs, whatever face was measured, and the conduction offsets on 40, many of them derived from measured gaps. They were 0.91 and 0.93 eV off (root mean square). Half of the valence offsets were within 0.38 eV, but 19 missed by over 1 eV, and the worst by 3.9 eV. Sorted afterwards, those with a face that is said to be made neutral by a partly filled plane, or with a warning of a field, did no better than predicting no change, and those with a gap of over 6 eV were about 1.2 eV off. The work and the dipole are unchecked. About a fifth of the library was added after this comparison: most of its magnets, ordered alloys and semimetals, every crystal of over 24 atoms, and those with Pr, Nd or a noble gas.", "properties": {"valence offset": {"bar": "missed, with a mean error in a change of 0.92 eV, against a bar of 0.35 and 1.76 for predicting no change", "least_change_taken_as_resolved": "0.95 eV"}, "conduction offset": {"bar": "missed, with a mean error in a change of 0.70 eV, against a bar of 0.35 and 1.42 for predicting no change", "least_change_taken_as_resolved": "0.95 eV"}}}, "known_limit": "Our DFT code often warns that a k-mesh, which is shifted off Γ, lacks the crystal's symmetry. For 107 bulk crystals with that warning, the HSE06 gaps were within 0.1 eV of VASP's. Its effect on the slabs is untested.", "warnings": ["Nothing tests how far the two crystals would react in time, or whether this interface could be grown. Other faces, endings or oxygen contents can give very different values."], "substrate": {"formula": "ZnTe", "space_group": "F-43m", "lattice_lengths_A": [6.085, 6.085, 6.085], "face": "(110)", "cells_in_the_ending": 1, "outer_planes_before_relaxing": "ZnTe, ZnTe at 2.2 Å", "on_the_relaxed_bare_face": "each element's outermost atom lies at a depth of 0.0 Å for Te and 0.7 Å for Zn", "hse06_gap_eV": 2.03, "r2scan_rvv10_gap_without_spin_orbit_coupling_eV": 1.83, "spin_orbit_coupling_included": true, "bare_ionisation_energy_eV": 5.37, "bare_electron_affinity_eV": 3.34}, "film": {"formula": "ZrSiO4", "space_group": "I4_1/amd", "lattice_lengths_A": [6.605, 6.605, 5.99], "face": "(100)", "cells_in_the_ending": 1, "outer_planes_before_relaxing": "O₂, Zr₂Si₂O₄ at 1.2 Å, O₂ at 2.4 Å", "on_the_relaxed_bare_face": "each element's outermost atom lies at a depth of 0.0 Å for O, 1.1 Å for Si and 1.2 Å for Zr", "note": "The lattice lengths are the unstrained crystal's, and the bare levels the strained film's.", "hse06_gap_eV": 6.49, "r2scan_rvv10_gap_without_spin_orbit_coupling_eV": 5.27, "spin_orbit_coupling_included": true, "bare_ionisation_energy_eV": 9.02, "bare_electron_affinity_eV": 2.53}, "fit": "2 cells of ZrSiO₄(100) on 3 of ZnTe(110), with [001] along [001], in 78.6 Å² and 198 atoms; the film is strained by +1.6% and −2.3% in the plane and +0.1% along its normal", "values": {"valence_offset_eV": -3.84, "conduction_offset_eV": 0.62, "work_of_separation_J_per_m2": 0.73, "shortest_distance_across_A": 2.04, "interface_dipole_eV": -0.19, "alignment": "straddling (type I), with the lower conduction edge in ZnTe and the higher valence edge in ZnTe"}, "standard_errors": {}, "definitions": {"valence_offset_eV": "The film's valence edge less the substrate's.", "conduction_offset_eV": "The film's conduction edge less the substrate's.", "work_of_separation_J_per_m2": "The energy to part the interface into two relaxed slabs, with the film still strained.", "shortest_distance_across_A": "The shortest distance between an atom of the substrate and one of the film.", "interface_dipole_eV": "How far joining raises the film's levels against the substrate's, from where a common vacuum level puts them."}, "search": ["the learned potential PET-MAD, with D3's dispersion, relaxed 32 placings, and has a work of separation of 0.83 J/m² for this one", "ZnTe ends, before relaxing and in one cell of its face, in ZnTe, ZnTe at 2.2 Å", "ZrSiO₄ ends, before relaxing and in one cell of its face, in O₂, Zr₂Si₂O₄ at 1.2 Å, O₂ at 2.4 Å"], "other_endings": [], "bonding": "shortest distance across 2.04 Å (O–Zn, the film's atom first); contacts within 1.17 times their covalent radii and 0.7 Å of both atoms' shortest: O–Zn 3.8 per nm² at 2.04–2.06 Å, Zr–Te 3.8 per nm² at 3.18–3.25 Å", "structure": {"cell_A": [[0.0, 6.085, 0.0], [-12.909, 0.0, 0.0], [0.0, 0.0, 51.2]], "symbols": "Zn Te Zn Te Zn Te Zn Te Zn Te Zn Te Zn Te Zn Te Zn Te Zn Te Zn Te Zn Te Zn Te Zn Te Zn Te Zn Te Zn Te Zn Te Zn Te Zn Te Zn Te Zn Te Zn Te Zn Te Zn Te Zn Te Zn Te O O Zr Zr Si Si O O O O O O O O Zr Zr Si Si O O O O O O O O Zr Zr Si Si O O O O O O O O Zr Zr Si Si O O O O O O O O Zr Zr Si Si O O O O O O O O Zr Zr Si Si O O O O O O O O Zr Zr Si Si O O O O O O O O Zr Zr Si Si O O O O O O O O Zr Zr Si Si O O O O O O O O Zr Zr Si Si O O O O O O O O Zr Zr Si Si O O O O O O O O Zr Zr Si Si O O O O O O", "substrate_atoms": 54, "positions_from_the_learned_potential_A": [[-8.61, 5.62, 7.36], [-6.46, 4.4, 6.63], [-6.46, 3.06, 8.89], [-8.61, 1.53, 8.99], [-8.61, 6.07, 11.14], [-6.45, 4.55, 11.1], [-6.45, 3.04, 13.26], [-8.61, 1.52, 13.26], [-8.61, 0.0, 15.42], [-6.45, 4.56, 15.42], [-6.45, 3.04, 17.57], [-8.61, 1.52, 17.57], [-8.62, 6.05, 19.7], [-6.45, 4.57, 19.69], [-6.47, 3.03, 21.84], [-8.62, 1.54, 21.78], [-8.64, 0.13, 23.95], [-6.55, 4.51, 23.95], [-4.31, 5.62, 7.36], [-2.15, 4.4, 6.63], [-2.15, 3.06, 8.89], [-4.31, 1.53, 8.99], [-4.3, 6.07, 11.14], [-2.15, 4.55, 11.1], [-2.15, 3.04, 13.26], [-4.3, 1.52, 13.26], [-4.3, 0.0, 15.42], [-2.15, 4.56, 15.42], [-2.15, 3.04, 17.57], [-4.3, 1.52, 17.57], [-4.3, 0.01, 19.75], [-2.16, 4.57, 19.7], [-2.17, 3.09, 21.9], [-4.31, 1.56, 21.88], [-4.41, 0.03, 23.99], [-2.19, 4.59, 24.0], [-0.01, 5.62, 7.36], [-10.76, 4.4, 6.63], [-10.76, 3.06, 8.89], [-0.0, 1.53, 8.99], [-12.91, 6.07, 11.14], [-10.76, 4.55, 11.1], [-10.76, 3.04, 13.26], [0.0, 1.52, 13.26], [0.0, 0.0, 15.42], [-10.76, 4.56, 15.42], [-10.76, 3.04, 17.57], [0.0, 1.52, 17.57], [-0.02, 0.01, 19.74], [-10.78, 4.57, 19.69], [-10.77, 3.04, 21.84], [-0.03, 1.55, 21.88], [-12.86, 6.07, 23.96], [-10.7, 4.48, 23.97], [-2.27, 3.56, 44.57], [-5.49, 4.53, 44.57], [-5.5, 0.17, 43.35], [-2.27, 1.84, 43.35], [-2.27, 4.77, 43.52], [-5.5, 3.33, 43.52], [-3.44, 5.93, 43.54], [-4.33, 2.17, 43.53], [-1.1, 5.93, 43.54], [-0.21, 2.17, 43.54], [-5.5, 4.31, 42.17], [-2.26, 3.79, 42.17], [-5.5, 0.66, 41.32], [-2.27, 1.36, 41.32], [-2.27, 3.32, 40.11], [-5.49, 4.78, 40.11], [-5.5, 1.74, 40.11], [-2.27, 0.27, 40.11], [-0.24, 2.84, 40.1], [-1.07, 5.26, 40.1], [-4.3, 2.84, 40.1], [-3.47, 5.26, 40.11], [-2.27, 1.33, 38.89], [-5.49, 0.68, 38.89], [-2.27, 3.73, 38.03], [-5.49, 4.37, 38.02], [-5.49, 0.26, 36.8], [-2.27, 1.76, 36.8], [-2.27, 4.79, 36.8], [-5.5, 3.31, 36.8], [-3.46, 5.89, 36.8], [-4.3, 2.21, 36.8], [-1.07, 5.89, 36.81], [-0.24, 2.21, 36.81], [-5.5, 4.37, 35.58], [-2.27, 3.73, 35.58], [-5.5, 0.68, 34.72], [-2.26, 1.33, 34.72], [-2.27, 3.3, 33.5], [-5.5, 4.8, 33.5], [-5.49, 1.75, 33.5], [-2.27, 0.26, 33.5], [-0.23, 2.85, 33.5], [-1.07, 5.25, 33.5], [-4.3, 2.85, 33.5], [-3.46, 5.25, 33.5], [-2.27, 1.33, 32.28], [-5.49, 0.68, 32.28], [-2.27, 3.73, 31.42], [-5.49, 4.37, 31.41], [-5.48, 0.26, 30.21], [-2.27, 1.76, 30.22], [-2.27, 4.79, 30.19], [-5.49, 3.3, 30.2], [-3.46, 5.88, 30.19], [-4.3, 2.21, 30.19], [-1.07, 5.88, 30.2], [-0.23, 2.21, 30.2], [-5.5, 4.37, 28.98], [-2.26, 3.71, 28.97], [-5.49, 0.69, 28.11], [-2.26, 1.34, 28.16], [-2.26, 3.26, 26.9], [-5.48, 4.81, 26.94], [-5.47, 1.74, 26.85], [-2.26, 0.3, 26.9], [-0.19, 2.91, 26.81], [-1.07, 5.25, 26.95], [-4.33, 2.91, 26.83], [-3.45, 5.25, 26.93], [-2.27, 1.41, 25.75], [-12.05, 0.62, 25.68], [-8.72, 3.56, 44.57], [-11.95, 4.53, 44.57], [-11.95, 0.17, 43.35], [-8.72, 1.84, 43.35], [-8.72, 4.77, 43.52], [-11.95, 3.33, 43.52], [-9.89, 5.93, 43.54], [-10.78, 2.17, 43.53], [-7.55, 5.93, 43.54], [-6.67, 2.17, 43.54], [-11.95, 4.31, 42.17], [-8.72, 3.79, 42.17], [-11.95, 0.66, 41.32], [-8.72, 1.36, 41.32], [-8.72, 3.32, 40.11], [-11.95, 4.78, 40.11], [-11.95, 1.74, 40.11], [-8.72, 0.27, 40.11], [-6.69, 2.84, 40.1], [-7.52, 5.26, 40.1], [-10.75, 2.84, 40.1], [-9.92, 5.26, 40.11], [-8.72, 1.33, 38.89], [-11.95, 0.68, 38.89], [-8.73, 3.73, 38.03], [-11.94, 4.37, 38.02], [-11.95, 0.26, 36.8], [-8.72, 1.76, 36.8], [-8.72, 4.79, 36.8], [-11.95, 3.31, 36.8], [-9.92, 5.89, 36.8], [-10.76, 2.21, 36.8], [-7.52, 5.89, 36.81], [-6.69, 2.21, 36.81], [-11.95, 4.37, 35.58], [-8.72, 3.73, 35.58], [-11.95, 0.68, 34.72], [-8.72, 1.33, 34.72], [-8.72, 3.3, 33.5], [-11.95, 4.8, 33.5], [-11.95, 1.75, 33.5], [-8.72, 0.26, 33.5], [-6.69, 2.85, 33.5], [-7.53, 5.25, 33.5], [-10.75, 2.85, 33.5], [-9.92, 5.25, 33.5], [-8.72, 1.33, 32.28], [-11.95, 0.68, 32.28], [-8.73, 3.73, 31.42], [-11.94, 4.37, 31.41], [-11.96, 0.26, 30.21], [-8.72, 1.75, 30.23], [-8.72, 4.79, 30.21], [-11.94, 3.3, 30.21], [-9.92, 5.88, 30.18], [-10.74, 2.21, 30.19], [-7.52, 5.88, 30.19], [-6.7, 2.21, 30.2], [-11.94, 4.37, 28.98], [-8.72, 3.7, 28.99], [-11.95, 0.69, 28.12], [-8.71, 1.35, 28.12], [-8.72, 3.26, 26.99], [-11.95, 4.81, 26.96], [-11.96, 1.73, 26.85], [-8.72, 0.25, 26.92], [-6.7, 2.81, 26.87], [-7.54, 5.21, 26.96], [-10.73, 2.8, 26.89], [-9.9, 5.21, 27.0], [-8.71, 1.22, 25.64], [-5.35, 0.64, 25.67]], "relaxed_positions_A": [[-8.61, 5.62, 7.36], [-6.46, 4.4, 6.63], [-6.46, 3.06, 8.89], [-8.61, 1.53, 8.99], [-8.61, 6.07, 11.14], [-6.45, 4.55, 11.1], [-6.45, 3.04, 13.26], [-8.61, 1.52, 13.26], [-8.61, 0.0, 15.42], [-6.45, 4.56, 15.42], [-6.45, 3.04, 17.57], [-8.61, 1.52, 17.57], [-8.62, 6.05, 19.69], [-6.45, 4.57, 19.7], [-6.47, 3.03, 21.81], [-8.62, 1.54, 21.79], [-8.64, 0.13, 23.96], [-6.55, 4.48, 23.96], [-4.31, 5.62, 7.36], [-2.15, 4.4, 6.63], [-2.15, 3.06, 8.89], [-4.31, 1.53, 8.99], [-4.3, 6.07, 11.14], [-2.15, 4.55, 11.1], [-2.15, 3.04, 13.26], [-4.3, 1.52, 13.26], [-4.3, 0.0, 15.42], [-2.15, 4.56, 15.42], [-2.15, 3.04, 17.57], [-4.3, 1.52, 17.57], [-4.3, 0.01, 19.73], [-2.16, 4.56, 19.72], [-2.17, 3.08, 21.89], [-4.31, 1.55, 21.88], [-4.43, 0.0, 23.97], [-2.19, 4.58, 24.01], [-0.01, 5.62, 7.36], [-10.76, 4.4, 6.63], [-10.76, 3.06, 8.89], [-0.0, 1.53, 8.99], [-12.91, 6.07, 11.14], [-10.76, 4.55, 11.1], [-10.76, 3.04, 13.26], [0.0, 1.52, 13.26], [0.0, 0.0, 15.42], [-10.76, 4.56, 15.42], [-10.76, 3.04, 17.57], [0.0, 1.52, 17.57], [-0.02, 0.01, 19.73], [-10.78, 4.57, 19.7], [-10.77, 3.03, 21.82], [-0.02, 1.55, 21.88], [-12.85, 6.05, 23.95], [-10.69, 4.46, 23.99], [-2.26, 3.57, 44.6], [-5.49, 4.54, 44.6], [-5.49, 0.17, 43.38], [-2.26, 1.85, 43.38], [-2.26, 4.77, 43.54], [-5.49, 3.34, 43.54], [-3.43, 5.94, 43.56], [-4.32, 2.17, 43.56], [-1.09, 5.94, 43.56], [-0.2, 2.17, 43.56], [-5.49, 4.31, 42.19], [-2.26, 3.8, 42.19], [-5.49, 0.66, 41.35], [-2.26, 1.36, 41.35], [-2.26, 3.33, 40.14], [-5.49, 4.79, 40.14], [-5.49, 1.75, 40.13], [-2.26, 0.28, 40.13], [-0.23, 2.84, 40.13], [-1.06, 5.27, 40.13], [-4.29, 2.84, 40.13], [-3.46, 5.27, 40.13], [-2.26, 1.34, 38.91], [-5.49, 0.69, 38.91], [-2.26, 3.73, 38.05], [-5.48, 4.38, 38.05], [-5.48, 0.26, 36.83], [-2.26, 1.76, 36.83], [-2.26, 4.8, 36.83], [-5.49, 3.31, 36.83], [-3.45, 5.9, 36.83], [-4.29, 2.22, 36.83], [-1.06, 5.9, 36.83], [-0.23, 2.21, 36.83], [-5.49, 4.38, 35.61], [-2.26, 3.73, 35.61], [-5.49, 0.69, 34.75], [-2.25, 1.34, 34.75], [-2.26, 3.3, 33.53], [-5.49, 4.81, 33.53], [-5.48, 1.76, 33.52], [-2.26, 0.27, 33.52], [-0.22, 2.85, 33.52], [-1.06, 5.26, 33.52], [-4.29, 2.86, 33.53], [-3.46, 5.26, 33.53], [-2.26, 1.34, 32.3], [-5.49, 0.69, 32.3], [-2.26, 3.73, 31.44], [-5.48, 4.38, 31.44], [-5.48, 0.27, 30.22], [-2.26, 1.77, 30.23], [-2.26, 4.79, 30.21], [-5.49, 3.31, 30.22], [-3.46, 5.89, 30.22], [-4.29, 2.22, 30.22], [-1.06, 5.89, 30.23], [-0.22, 2.22, 30.23], [-5.5, 4.38, 29.0], [-2.25, 3.71, 29.0], [-5.48, 0.71, 28.14], [-2.25, 1.33, 28.19], [-2.25, 3.27, 26.91], [-5.47, 4.83, 26.95], [-5.46, 1.75, 26.86], [-2.25, 0.3, 26.92], [-0.18, 2.92, 26.83], [-1.06, 5.26, 26.98], [-4.32, 2.93, 26.84], [-3.44, 5.26, 26.96], [-2.26, 1.44, 25.78], [-12.05, 0.62, 25.71], [-8.71, 3.57, 44.6], [-11.94, 4.54, 44.6], [-11.94, 0.17, 43.38], [-8.71, 1.85, 43.38], [-8.71, 4.77, 43.54], [-11.94, 3.34, 43.54], [-9.88, 5.94, 43.56], [-10.77, 2.17, 43.56], [-7.54, 5.94, 43.56], [-6.66, 2.17, 43.56], [-11.94, 4.31, 42.19], [-8.71, 3.8, 42.19], [-11.94, 0.66, 41.35], [-8.71, 1.36, 41.35], [-8.71, 3.33, 40.14], [-11.94, 4.79, 40.14], [-11.94, 1.75, 40.13], [-8.71, 0.28, 40.13], [-6.69, 2.84, 40.13], [-7.51, 5.27, 40.13], [-10.74, 2.84, 40.13], [-9.91, 5.27, 40.13], [-8.71, 1.34, 38.91], [-11.94, 0.69, 38.91], [-8.72, 3.73, 38.05], [-11.93, 4.38, 38.05], [-11.94, 0.26, 36.83], [-8.71, 1.76, 36.83], [-8.71, 4.8, 36.83], [-11.94, 3.31, 36.83], [-9.91, 5.9, 36.83], [-10.75, 2.22, 36.83], [-7.51, 5.9, 36.83], [-6.68, 2.21, 36.83], [-11.94, 4.38, 35.61], [-8.71, 3.73, 35.61], [-11.94, 0.69, 34.75], [-8.71, 1.34, 34.75], [-8.71, 3.3, 33.53], [-11.94, 4.81, 33.53], [-11.94, 1.76, 33.52], [-8.71, 0.27, 33.52], [-6.68, 2.85, 33.52], [-7.52, 5.26, 33.52], [-10.74, 2.86, 33.53], [-9.91, 5.26, 33.53], [-8.71, 1.34, 32.3], [-11.94, 0.69, 32.3], [-8.72, 3.73, 31.44], [-11.93, 4.38, 31.44], [-11.95, 0.27, 30.22], [-8.71, 1.75, 30.24], [-8.71, 4.8, 30.22], [-11.93, 3.31, 30.23], [-9.91, 5.89, 30.21], [-10.74, 2.22, 30.23], [-7.51, 5.89, 30.22], [-6.69, 2.22, 30.23], [-11.93, 4.38, 29.0], [-8.71, 3.7, 29.02], [-11.95, 0.71, 28.14], [-8.7, 1.35, 28.15], [-8.71, 3.26, 26.99], [-11.94, 4.83, 26.96], [-11.96, 1.74, 26.87], [-8.71, 0.25, 26.95], [-6.7, 2.81, 26.91], [-7.53, 5.21, 27.01], [-10.72, 2.8, 26.93], [-9.9, 5.22, 27.04], [-8.7, 1.23, 25.67], [-5.34, 0.63, 25.7]], "largest_force_eV_per_A": 0.041}, "run_times": ["structure search with the learned potential PET-MAD and D3 (198 atoms): 584 s on 16 vCPUs (AMD EPYC).", "r²SCAN+rVV10 potentials and edges of a bulk crystal in our DFT code, 2 runs (2 to 12 atoms): 4 to 5 s each on 16 vCPUs (AMD EPYC).", "HSE06 band edges of a bulk crystal in our DFT code, 2 runs (2 to 12 atoms): 9 to 26 s each on 16 vCPUs (AMD EPYC, Intel Xeon).", "r²SCAN+rVV10 relaxation of a slab in our DFT code, 3 runs (54 to 198 atoms): 74 to 1,005 s each on 16 vCPUs (AMD EPYC).", "r²SCAN+rVV10 single point of a slab in our DFT code, 3 runs (54 to 198 atoms): 31 to 185 s each on 16 vCPUs (AMD EPYC)."]}